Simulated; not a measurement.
{"material": "amorphous Ge₂₁Si₉S₇₀", "family": "chalcogenide glasses", "design": {"Ge": 21, "As": 0, "Sb": 0, "Si": 9, "Ga": 0, "chalcogens": {"S": 100}}, "nominal_atomic_percent": {"Ge": 21, "Si": 9, "S": 70.0}, "method": "One small cell of this glass, which a learned potential quenched from the melt. r²SCAN-D3 in the DFT code relaxed the atoms without spin, in a cell whose volume the potential had set, and HSE06 was run on the result. A gap lies between a cell's highest filled and lowest empty levels at Γ. The gap without tail states leaves about four orbitals per hundred atoms out of each band. The formation energy is from the elements' crystals, with no correction. The quench is many orders of magnitude faster than any real melt's, and the glass has no hydrogen or pores, so a deposited film may be denser or lighter. This composition may crystallise or unmix when it is really melted. In tests r²SCAN-D3 lowered the potential's resting cells by 20 to 75 meV/atom, so the potential's structures are approximate.", "check_against_measurements": "None of these values has been checked against measurements.", "atoms_in_the_cell": {"Ge": 17, "S": 57, "Si": 7}, "shows_crystalline_order": false, "formation_energy_ev_per_atom": -0.344, "r2scan_gap_ev": 1.161, "r2scan_gap_without_tail_states_ev": 2.386, "hse06_gap_ev": 1.882, "hse06_gap_without_tail_states_ev": 3.149, "relaxation": {"converged": true, "steps": 18, "energy_change_ev": -1.82, "largest_force_left_ev_per_angstrom": 0.044}, "structure_from_the_learned_potential": {"cubic_cell_side_angstrom": 13.719, "positions_angstrom": {"Ge": [[3.327, 4.292, 11.722], [8.689, 8.465, 8.646], [10.892, 7.975, 0.432], [10.352, 0.206, 10.082], [0.903, 1.35, 2.547], [4.415, 2.476, 9.676], [9.084, 8.713, 11.953], [1.217, 4.315, 0.711], [3.454, 12.376, 12.543], [10.436, 0.533, 13.212], [1.905, 5.616, 3.804], [11.587, 13.585, 2.086], [5.748, 9.75, 7.411], [2.339, 12.675, 9.849], [12.85, 12.093, 4.903], [4.888, 11.927, 1.327], [3.839, 8.173, 4.97]], "S": [[4.442, 11.494, 6.949], [6.642, 2.154, 9.832], [6.64, 4.709, 11.909], [3.822, 4.635, 9.563], [3.514, 5.96, 5.288], [12.713, 10.308, 6.234], [10.003, 9.941, 13.649], [1.308, 12.357, 4.416], [3.696, 8.692, 2.948], [7.317, 5.205, 5.649], [2.077, 9.069, 6.148], [3.368, 2.052, 11.599], [2.152, 2.312, 4.147], [4.357, 8.826, 8.881], [12.423, 13.351, 0.013], [9.725, 7.475, 6.905], [3.795, 1.271, 7.891], [10.69, 2.636, 12.476], [4.67, 12.005, 3.548], [9.352, 4.006, 7.87], [3.805, 10.503, 0.014], [7.751, 10.418, 8.088], [0.871, 3.825, 4.694], [7.317, 6.716, 8.965], [11.549, 11.63, 3.149], [1.35, 2.09, 0.5], [8.046, 12.68, 4.864], [6.004, 8.447, 5.644], [6.499, 1.204, 3.056], [10.304, 8.998, 10.084], [9.54, 0.572, 1.529], [9.708, 6.695, 12.786], [13.102, 7.834, 0.198], [12.168, 12.707, 9.542], [9.278, 13.625, 8.153], [0.427, 7.311, 3.648], [1.338, 12.85, 2.416], [12.505, 1.563, 3.21], [10.748, 2.395, 10.429], [2.9, 5.228, 1.845], [12.906, 4.64, 1.606], [9.23, 13.057, 11.785], [1.413, 10.895, 8.838], [10.786, 10.698, 6.905], [12.159, 0.085, 6.165], [7.112, 11.783, 1.456], [10.859, 7.285, 2.53], [6.91, 2.685, 11.799], [6.778, 1.848, 6.557], [7.077, 9.002, 11.444], [1.361, 5.15, 12.351], [4.282, 0.083, 0.315], [4.977, 5.071, 13.061], [9.39, 2.364, 4.71], [1.368, 12.783, 11.87], [4.445, 12.424, 10.538], [1.909, 0.682, 8.472]], "Si": [[8.428, 5.864, 7.352], [6.645, 12.803, 3.283], [3.035, 10.088, 7.742], [7.697, 1.076, 4.798], [8.224, 3.367, 6.194], [12.876, 6.734, 2.026], [11.132, 12.69, 7.661]]}}, "structure_relaxed_by_dft": {"cubic_cell_side_angstrom": 13.719, "positions_angstrom": {"Ge": [[3.183, 4.503, 11.798], [8.837, 8.098, 8.691], [11.23, 8.239, 0.52], [10.519, 0.021, 10.061], [0.803, 1.557, 2.52], [4.178, 2.679, 9.749], [9.25, 8.465, 12.033], [1.029, 4.569, 0.744], [3.535, 12.295, 12.344], [10.318, 0.829, 13.155], [1.959, 5.733, 3.894], [11.467, 0.204, 2.031], [5.979, 9.789, 7.584], [2.133, 12.742, 9.842], [12.775, 12.115, 4.717], [5.169, 11.594, 0.895], [4.144, 8.403, 5.0]], "S": [[4.831, 11.67, 7.108], [6.419, 2.468, 9.818], [6.528, 4.99, 12.007], [3.603, 4.857, 9.648], [3.852, 6.216, 4.992], [12.589, 10.193, 5.839], [10.344, 10.026, 13.353], [1.213, 12.369, 4.122], [4.303, 9.18, 2.852], [7.069, 4.911, 5.735], [2.415, 9.452, 5.914], [3.257, 2.246, 11.712], [2.176, 2.342, 4.124], [4.363, 8.899, 8.835], [12.271, 13.633, 13.7], [9.665, 7.187, 6.794], [3.29, 1.476, 8.036], [10.604, 2.758, 12.064], [4.363, 11.228, 3.209], [9.294, 3.677, 7.712], [4.184, 10.289, 13.191], [7.939, 10.161, 8.44], [1.095, 3.898, 4.902], [7.374, 6.447, 9.016], [11.326, 11.956, 3.047], [1.117, 2.357, 0.476], [7.74, 12.248, 5.034], [6.242, 8.639, 5.687], [5.761, 0.468, 3.345], [10.466, 8.496, 10.079], [9.413, 0.936, 1.452], [10.214, 6.675, 13.078], [13.506, 8.257, 0.592], [12.157, 12.32, 9.515], [9.431, 13.547, 8.119], [0.487, 7.383, 4.058], [1.202, 13.078, 2.2], [12.437, 1.775, 3.279], [11.731, 1.837, 10.608], [2.773, 5.367, 1.877], [12.832, 5.021, 1.742], [9.17, 13.256, 11.732], [1.478, 11.048, 8.532], [10.719, 10.627, 6.643], [12.334, 13.681, 6.237], [7.26, 11.347, 1.592], [11.061, 7.771, 2.736], [6.839, 2.981, 11.782], [6.427, 1.547, 6.698], [7.186, 8.602, 11.823], [1.188, 5.319, 12.37], [4.543, 13.576, 0.18], [4.819, 5.238, 13.151], [8.817, 1.948, 4.594], [1.37, 12.434, 11.941], [4.317, 12.736, 10.321], [1.492, 0.935, 8.844]], "Si": [[8.355, 5.592, 7.318], [6.451, 12.171, 3.375], [3.271, 10.321, 7.68], [7.194, 0.631, 4.948], [7.93, 3.035, 6.225], [13.018, 7.098, 2.298], [11.216, 12.489, 7.592]]}}, "run_times": ["a learned potential's quench at 0.5 K/ps in LAMMPS, 4 melts to a run, 4 runs (400 atoms): 5,464 to 5,996 s each on 4 vCPUs (AMD EPYC).", "a learned potential's quench of 6 small cells in LAMMPS (80 atoms): 518 s on 4 vCPUs (AMD EPYC).", "r²SCAN-D3 relaxation, 6 runs (80 to 82 atoms): 58 to 284 s each on 16 vCPUs (AMD EPYC, Intel Xeon).", "r²SCAN-D3 single point, 6 runs (80 to 82 atoms): 7 to 21 s each on 16 vCPUs (AMD EPYC, Intel Xeon).", "HSE06 single point, 6 runs (80 to 82 atoms): 23 to 30 s each on 16 vCPUs (AMD EPYC, Intel Xeon)."]}